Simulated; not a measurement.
{"formula": "Li2BeGeO4", "space_group": "I-4", "property": "Bader charges", "method": {"name": "r²SCAN, with Bader's analysis of the density", "program": "our DFT code", "known_error": "In our tests on over 100 crystals, our DFT code's and VASP's mean charges of an element differed by 0.01 e in the median, and by about 0.3 e at most, in perchlorates, where our DFT code's match a calculation with all the electrons."}, "notes": ["A Bader charge is not an oxidation state: in a salt it's usually smaller, and in an alloy it also counts how the atoms share the space.", "Our own script averages the atoms' charges, and gives any maximum of the density on a bond between two like atoms of a non-metal or metalloid to those atoms.", "The remaining notes are on the crystal's structure and ground state.", "The gap in r²SCAN is typically 20 to 30% too narrow, by our tests."], "caution": "The crystal's structure or ground state is in some doubt; see the notes after the results.", "values": {"mean_charges_e": {"Li": 0.89, "Be": 1.76, "Ge": 2.42, "O": -1.49}, "mean_basin_volumes_Å3": {"Li": 3.0, "Be": 1.4, "Ge": 7.7, "O": 14.8}}, "structure": {"cell": {"a": 4.371, "c": 7.792}, "sites": [["Li", "2a", 0, 0, 0], ["Li", "2c", 0, 0.5, 0.25], ["Be", "2b", 0, 0, 0.5], ["Ge", "2d", 0, 0.5, 0.75], ["O", "8g", 0.2003, 0.2392, 0.6197]], "relaxed_in": "r²SCAN", "starting_structure": "a guess, made by putting other elements into a structure that a learned potential had relaxed, and scaling its cell"}, "ground_state": {"method": "r²SCAN", "program": "our DFT code", "energy_above_hull_meV_per_atom": 18, "magnetic_order": "none"}, "notes_on_the_results": {"notes": ["The remaining notes are on the crystal's structure and ground state.", "The crystal lies 18 meV per atom above another structure of this formula, one from our own calculations in space group Pc."]}, "run_times": {"this_property": ["Our DFT code, r²SCAN single point with Bader charges (8 atoms, 576 k-points): 9 s on 4 vCPUs (Intel Xeon)."]}}